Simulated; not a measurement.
{"series": "On CuCl(110), one Cu atom takes one NH₃ after another", "what_changes": "their number", "about": "These values are gathered from the members' own records, and the series may have further members that aren't given here. A pair of members is compared in the methods that have both. The methods disagree on it if two put it in opposite orders, each by more than any stated margin, and it's otherwise too close to tell if one is within that margin. Signs are counted likewise. A percentage is null where the mean size is within the margin. Agreement between methods doesn't show that they're right.", "quantities": [{"quantity": "the energy to take up the last ligand, in eV"}, {"quantity": "the energy for the atom to leave with its ligands, in eV"}, {"quantity": "the energy of the whole removal from this site, in eV"}, {"quantity": "the energy of the whole removal from the bulk crystal, in eV", "methods_and_checks": ["A model of a step in thermal atomic layer etching. Materials and reagents are varied systematically, so this pair needn't be a known or workable etch. Each value is the energy of its equation's right side less the left, so a large positive one is a very unfavourable step. What isn't in square brackets is a gas. Each gas is the one written molecule, though some would condense or form dimers, as those of Al and Ga do strongly. Plane-wave PAW DFT, with no zero-point terms. Learned potentials proposed the structures, r²SCAN+rVV10 converged them, and any other method is a single point on those. RPBE has no dispersion term, so can put a state that dispersion binds, as it does a large adsorbed molecule, far too high. This sort of step hasn't been checked against measurements on surfaces. With two or more ligands on the atom, one search alone can miss a far lower form. "], "agreement": {"margin": 0.03, "all methods but RPBE": {"on_each_pair's_order": {"agree": 1, "disagree": 0}}, "all methods": {"on_each_pair's_order": {"agree": 0, "disagree": 1}}, "HSE06-D3(BJ) against r²SCAN+rVV10": {"on_each_pair's_order": {"agree": 1, "disagree": 0}, "mean_difference": 0.17, "mean_absolute_difference_as_percent_of_the_mean_size": 39.5}, "rev-vdW-DF2 against r²SCAN+rVV10": {"on_each_pair's_order": {"agree": 1, "disagree": 0}, "mean_difference": -0.215, "mean_absolute_difference_as_percent_of_the_mean_size": 50.0}, "ωB97M-V against r²SCAN+rVV10": {"on_each_pair's_order": {"agree": 1, "disagree": 0}, "mean_difference": -0.025, "mean_absolute_difference_as_percent_of_the_mean_size": 5.8}, "RPBE against r²SCAN+rVV10": {"on_each_pair's_order": {"agree": 0, "disagree": 1}, "mean_difference": -0.71, "mean_absolute_difference_as_percent_of_the_mean_size": 165.1}}}]}